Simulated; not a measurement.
{"formula": "CuZnAl4", "space_group": "I4_1/amd", "property": "plasma frequency and Fermi velocity", "method": {"name": "r²SCAN", "program": "The DFT code and BoltzTraP2 26.3.1", "known_error": "In our tests on 28 metals, its plasma frequencies missed the measured ones by 13% in the median and were mostly too high, most of all in the magnets Fe and FeSn, at 1.7 and 2.6 times the measured."}, "notes": ["BoltzTraP2 interpolated the bands from 657 irreducible k-points. The sums over the Fermi surface are at 300 K, without spin–orbit coupling. The plasma frequency is Drude's, unscreened. All electrons are taken to have one mean free path λ, which isn't calculated. Correlations that make electrons heavier are left out."], "values": {"plasma_frequency_eV": 6.47, "rms_fermi_velocity_1e5_m_per_s": 10.2, "resistivity_times_mean_free_path_1e-16_ohm_m2": 13.2, "lowest_plasma_frequency_eV": 6.45, "highest_plasma_frequency_eV": 6.48, "resistivity_times_mean_free_path_along_best_axis_1e-16_ohm_m2": 12.7, "resistivity_times_mean_free_path_along_worst_axis_1e-16_ohm_m2": 13.6}, "structure": {"origin_choice": 2, "cell": {"a": 5.828, "c": 11.593}, "sites": [["Cu", "4a", 0, 0.75, 0.125], ["Zn", "4b", 0, 0.25, 0.375], ["Al", "16f", 0.2403, 0, 0]], "relaxed_in": "r²SCAN", "starting_structure": "a guess, made by putting other elements into another crystal's structure, and relaxing or resizing it with learned potentials"}, "ground_state": {"method": "r²SCAN", "program": "dft", "energy_above_hull_meV_per_atom": 5, "magnetic_order": "none"}, "notes_on_the_results": {"notes": ["The plasma frequency is 6.48 eV in the ab plane and 6.45 along c, with a root mean square of 6.47. On their own k-mesh, these sums have 0.25 states per eV and atom at the Fermi level.", "The resistivity times λ is 13.6 × 10⁻¹⁶ Ω m² in the ab plane and 12.7 along c, with a harmonic mean of 13.2."]}, "run_times": {"this_property": ["r²SCAN single point with band energies (12 atoms, 245 k-points, bands at 46 k-points): 14 s on 4 vCPUs (AMD EPYC).", "r²SCAN single point with band energies, 6 runs (12 atoms, 245 k-points): from 7 s (bands at 105 k-points) to 16 s (bands at 320 k-points) on 16 vCPUs (AMD EPYC), summing to 82 s.", "BoltzTraP2, band interpolation and Boltzmann transport, 4 runs (12 atoms): from 11 s (9 bands, 46 irreducible k-points) to 18 s (10 bands, 657 irreducible k-points) on 4 vCPUs (AMD EPYC), summing to 53 s.", "Together these used 26 vCPU-minutes."]}}